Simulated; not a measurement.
{"property": "local vibrational modes of a defect", "host": "silicon", "formula": "Si", "defect": "Ge on a site of Si paired with an interstitial C", "symbol": "Ge_Si–C_i", "charge": "0", "space_group_of_the_host": "Fd-3m", "series": ["Local modes of an interstitial C paired with another defect, in silicon", "Local modes of Ge_Si–C_i in silicon, by charge", "Local modes of Ge_Si–C_i(0) across hosts"], "method": "Every value is calculated by DFT, and not measured, in the plane-wave PAW program VASP 6.6.1, and is in the meta-GGA r²SCAN unless it's under another method's name. The cell has 216 sites, on the lattice of r²SCAN in our DFT code, with one mean-value k-point, a cutoff of 500 eV and the PAW files C_GW_new, Ge_d and Si. Each run began with a rough one in PBEsol. The form and spin that it starts from were the lowest at this charge in HSE06, in a search of many sites, shapes and spins in our DFT code, on an earlier build, in which this charge is stable for some Fermi levels. That leaves out states whose carrier spreads into the host's bands. Such a search misses a lower form in about 4% of cases. r²SCAN relaxed that start, and moved the light atom (C#1) by ±0.02 Å along three axes. The other force constants began as the perfect supercell's in r²SCAN, with guessed springs for new bonds. Those that a local mode needs were then calculated, by further moves along it, until at least 95% of it lay along calculated moves. That analysis is by our own code. To compare methods, r²SCAN, the screened hybrid HSE06 and the GGAs PBEsol and RPBE were each set to relax the defect in a cell of 64 sites with one k-point, and to move it there along the highest of those modes, up to three (only the highest of a degenerate set), allowing for a small change in their shape. All keep that one lattice. Each method's own would change its values. There is no dispersion term, spin–orbit coupling, temperature or zero-point expansion of the lattice.", "lab_check": "For modes of heavier atoms, r²SCAN passed a check against 45 measured lines in semiconductors, with none in an oxide. It found no mode for one. Its harmonic values of the rest were 2.0% off on average and 9% at worst, and its changes between defects in one host were 8% off, with the right sign in 269 of the 270 that were over 3%. HSE06 was about 2% off, and PBEsol and RPBE 3 to 4% too low. Over both H and heavier atoms, 45 isotope shifts were 4.6% off. Most of the measured lines were read in abstracts, reviews and tables, and no mode in a gap of the host's bands was among them.", "known_error": "In four defects in silicon, a 2×2×2 k-mesh changed the local modes in this cell by at most 1.3%. But it changed the two of H beside Pt by 6% and 25%, and H beside Ag didn't converge on it, so a defect with a deep level and a soft bond can be much further off. Harder PAW files at 950 eV changed 115 defects' modes by 0.5% on average and 7% at most. Moving every atom changed three defects' by at most 0.2%. A mode near a band's edge can count as local in one cell and not in another, and one can be missed if it's weakly localised, above all in a gap, or if it lies mostly on a displaced neighbour. Under 1,000 cm⁻¹ HSE06's values, which come from its forces, are now and then rough. ", "definitions": "A local mode here lies outside the perfect crystal's phonon bands (over 1% above their top, or in a gap and 2.5% clear of them), and has at least 30% of its kinetic energy on the light atoms and their neighbours. The defect's other atoms may have modes of their own, which are given apart, and only where they were calculated and lie over 2% above the bands. The point group is that of the atoms within about 3 Å of the defect, to 0.05 Å. Modes that it makes degenerate are given as one, at their mean, since the cell's shape and its k-points can split them, and can lower the point group too. Wavenumbers are harmonic unless they're called anharmonic, and are for each element's commonest isotope. Whether a mode shows in infrared absorption or Raman scattering isn't calculated. A light atom's force constants and own wavenumbers are with every other atom held, along its three principal axes, and aren't lines of a spectrum. Its quartiles are those of the wavenumbers among which its kinetic energy along that axis is shared once all atoms move. Inside the host's bands these are rough, since they rest mostly on the perfect crystal's force constants, and are no sharp lines. A small v is a vacancy.", "structure_in_r²SCAN": {"shape": "One C lies between the sites, with 3 Si at 1.73 to 1.81 Å. One Ge lies on a 4-fold site of Si, with 4 Si at 2.41 to 2.50 Å. Those two atoms are 3.80 Å apart.", "point_group": "Cs", "atoms_Å": {"C#1": "0.000 0.000 0.000", "Si#2": "0.022 -0.044 1.733", "Si#3": "1.217 -1.217 -0.538", "Si#4": "-1.227 1.226 -0.508", "Ge#5": "2.577 -2.583 1.058"}, "largest_force_left_eV/Å": 0.004}, "electrons_in_r²SCAN": {"net_spin_μB": 0, "least_gap_within_one_spin_at_the_k_point_eV": 0.57, "energies_of_other_net_spins_above_it_unrelaxed_with_64_sites_and_one_k_point_eV": {"2 μB": 0.42}}, "top_of_the_host's_phonon_bands_in_r²SCAN": "519 cm⁻¹, from the force constants of a perfect cell of 216 sites.", "local_modes": [{"r²SCAN_wavenumber_cm⁻¹": 957, "degeneracy": 1, "lies": "84% above the host's phonon bands", "shares_of_its_kinetic_energy": {"C#1": 0.81, "Si#4": 0.08, "Si#3": 0.06, "Si#2": 0.05}, "moves_for_a_longest_of_1": {"C#1": "0.65 -0.65 0.40", "Si#2": "0.00 0.01 -0.16", "Si#3": "-0.12 0.12 0.05", "Si#4": "-0.14 0.14 -0.06"}, "changes_of_bonds_with_those_moves": {"C#1–Si#2": -0.58, "C#1–Si#3": -0.93, "C#1–Si#4": 1.2}, "direction_of_C#1's_move": "12° from a ⟨111⟩ direction", "isotopes_in_r²SCAN": [{"change": "¹³C in place of ¹²C at C#1", "wavenumber_cm⁻¹": 927, "shift_cm⁻¹": -30.2}], "by_method_with_64_sites_and_one_k_point_cm⁻¹": {"r²SCAN": 974, "HSE06": 977, "PBEsol": 969, "RPBE": 966}, "methods'_range_as_%_of_their_mean": 1.1}, {"r²SCAN_wavenumber_cm⁻¹": 942, "degeneracy": 1, "lies": "81% above the host's phonon bands", "motion": "It mainly stretches Si#2–C#1.", "shares_of_its_kinetic_energy": {"C#1": 0.75, "Si#2": 0.21, "Si#3": 0.04}, "moves_for_a_longest_of_1": {"C#1": "0.32 -0.30 -0.90", "Si#2": "0.00 -0.01 0.35", "Si#3": "-0.09 0.09 0.05", "Si#4": "-0.04 0.04 -0.01"}, "changes_of_bonds_with_those_moves": {"C#1–Si#2": 1.23, "C#1–Si#3": -0.83, "C#1–Si#4": 0.22}, "direction_of_C#1's_move": "26° from a ⟨100⟩ direction", "isotopes_in_r²SCAN": [{"change": "¹³C in place of ¹²C at C#1", "wavenumber_cm⁻¹": 914, "shift_cm⁻¹": -27.7}, {"change": "³⁰Si in place of ²⁸Si at Si#2", "wavenumber_cm⁻¹": 935, "shift_cm⁻¹": -7.0}], "by_method_with_64_sites_and_one_k_point_cm⁻¹": {"r²SCAN": 938, "HSE06": 956, "PBEsol": 894, "RPBE": 903}, "methods'_range_as_%_of_their_mean": 6.8}], "light_atoms_in_r²SCAN": [{"atom": "C#1", "neighbours_Å": {"Si#2": 1.734, "Si#3": 1.804, "Si#4": 1.808}, "principal_axes": [{"axis": "-0.70 0.70 -0.11", "force_constant_eV/Å²": 33.5, "own_wavenumber_cm⁻¹": 871, "quartiles_cm⁻¹": [940, 960, 960]}, {"axis": "0.08 -0.07 -0.99", "force_constant_eV/Å²": 29.8, "own_wavenumber_cm⁻¹": 821, "quartiles_cm⁻¹": [480, 940, 940]}, {"axis": "0.71 0.71 0.01", "force_constant_eV/Å²": 1.63, "own_wavenumber_cm⁻¹": 192, "quartiles_cm⁻¹": [130, 180, 230]}]}], "bonds_by_method_with_64_sites_and_one_k_point_Å": {"C#1–Si#2": {"r²SCAN": 1.734, "HSE06": 1.729, "PBEsol": 1.752, "RPBE": 1.75}}, "host_crystal": {"primitive_cell_Å": ["0.0000 2.7221 -2.7221", "-2.7221 -2.7221 0.0000", "0.0000 2.7221 2.7221"], "supercell_matrices": {"216 sites": [[-3, -6, -3], [-3, 0, 3], [-3, 0, -3]], "64 sites": [[-2, -4, -2], [-2, 0, 2], [-2, 0, -2]]}}, "run_times": ["r²SCAN relaxation, force constants and local modes, in VASP, in the main cell (217 atoms): 5,174 s on 32 vCPUs (AMD EPYC).", "r²SCAN relaxation and displacements, in VASP, in the small cell (65 atoms): 258 s on 16 vCPUs (Intel Xeon).", "HSE06 relaxation and displacements, in VASP, in the small cell (65 atoms): 505 s on 16 vCPUs (AMD EPYC).", "PBEsol relaxation and displacements, in VASP, in the small cell (65 atoms): 121 s on 16 vCPUs (AMD EPYC).", "RPBE relaxation and displacements, in VASP, in the small cell (65 atoms): 106 s on 16 vCPUs (AMD EPYC).", "r²SCAN single point at another spin, in VASP, in the small cell (65 atoms): 64 s on 16 vCPUs (AMD EPYC)."]}